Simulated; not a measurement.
{"series": "Wet etching by OH⁻, with 6 further water molecules: Si–NHSiH₃, with OH or F on the centre", "what_changes": "the number of F groups on the centre", "about": "These values are gathered from the members' own records, and the series may have further members that aren't given here. A pair of members is compared in the methods that have both. The methods disagree on it if two put it in opposite orders, each by more than any stated margin, and it's otherwise too close to tell if one is within that margin. Signs are counted likewise. A percentage is null where the mean size is within the margin. Agreement between methods doesn't show that they're right.", "quantities": [{"quantity": "the free-energy barrier at 25 °C, in kJ/mol, as the largest rise from the separate reactants, their complex or an intermediate", "methods_and_checks": ["Each cluster is a free molecule, whose name gives the bond that breaks after a dash, or as atoms 1 and 2 of its SMILES, and one step's rate isn't a film's etch rate. The functionals' values are def2-TZVPD single points by PySCF 2.15.1, in SMD water unless another continuum is named, on B3LYP-D4's structures, which a learned potential proposed, and with B3LYP-D4's vibrations. Any CCSD(T) is Psi4 1.11's DLPNO, with MP2's correction to the basis limit and ωB97M-V's solvation. The separate reactants are the cluster alone, and the etchant with its waters, each at 1 mol/L but for water, which is pure. Every method's barrier is along the path whose top is the lowest found by ωB97M-V, though it may start from a minimum beside that path, and every method's highest free energy is on that same path, which needn't be the lowest by the other methods. These calculations missed their check against measurements. ωB97M-V's barriers are 13 kJ/mol (17%) off on average for molecules in water, and order 49 of 53 clearly different pairs rightly, but its differences are about as far off as the measured ones are large. Against films' etch rates it's 27 kJ/mol (30%) off for Si, Ge and their compounds, and 44 (54%) too low for metals' oxides. It orders only 24 of 35 clear pairs of films rightly, and wrongly makes nitride faster than silica in dilute HF, and Ge slower than Si in H₂O₂.", "Water's own path also runs in such a bath, so a barrier above water's doesn't mean that this etchant slows the step."], "members": [{"member": "Si(OH)₃–NHSiH₃", "note": "Associative.", "ωB97M-V": 63.6, "PBE0-D3(BJ)": 65.3, "r²SCAN-D4": 62.1, "LC-ωPBE-D3(BJ)": 62.5, "ωB97M-V in C-PCM": 63.5}, {"member": "SiF₃–NHSiH₃", "note": "Associative.", "ωB97M-V": 63.3, "LC-ωPBE-D3(BJ)": 53.3, "ωB97M-V in C-PCM": 62.4}]}, {"quantity": "the path's highest free energy above the separate reactants at 25 °C, in kJ/mol", "methods_and_checks": ["Each cluster is a free molecule, whose name gives the bond that breaks after a dash, or as atoms 1 and 2 of its SMILES, and one step's rate isn't a film's etch rate. The functionals' values are def2-TZVPD single points by PySCF 2.15.1, in SMD water unless another continuum is named, on B3LYP-D4's structures, which a learned potential proposed, and with B3LYP-D4's vibrations. Any CCSD(T) is Psi4 1.11's DLPNO, with MP2's correction to the basis limit and ωB97M-V's solvation. The separate reactants are the cluster alone, and the etchant with its waters, each at 1 mol/L but for water, which is pure. Every method's barrier is along the path whose top is the lowest found by ωB97M-V, though it may start from a minimum beside that path, and every method's highest free energy is on that same path, which needn't be the lowest by the other methods. These calculations missed their check against measurements. ωB97M-V's barriers are 13 kJ/mol (17%) off on average for molecules in water, and order 49 of 53 clearly different pairs rightly, but its differences are about as far off as the measured ones are large. Against films' etch rates it's 27 kJ/mol (30%) off for Si, Ge and their compounds, and 44 (54%) too low for metals' oxides. It orders only 24 of 35 clear pairs of films rightly, and wrongly makes nitride faster than silica in dilute HF, and Ge slower than Si in H₂O₂.", "Water's own path also runs in such a bath, so a barrier above water's doesn't mean that this etchant slows the step."], "members": [{"member": "Si(OH)₃–NHSiH₃", "ωB97M-V": 49.2, "PBE0-D3(BJ)": 46.8, "r²SCAN-D4": 40.8, "LC-ωPBE-D3(BJ)": 53.8, "ωB97M-V in C-PCM": 43.7}, {"member": "SiF₃–NHSiH₃", "ωB97M-V": 38.0, "PBE0-D3(BJ)": 37.5, "r²SCAN-D4": 33.0, "LC-ωPBE-D3(BJ)": 42.4, "ωB97M-V in C-PCM": 36.3}], "agreement": {"margin": 4.0, "all methods": {"on_each_member's_sign": {"agree": 2, "disagree": 0}, "on_each_pair's_order": {"agree": 1, "disagree": 0}}, "PBE0-D3(BJ) against ωB97M-V": {"on_each_member's_sign": {"agree": 2, "disagree": 0}, "on_each_pair's_order": {"agree": 1, "disagree": 0}, "mean_difference": -1.45, "mean_absolute_difference_as_percent_of_the_mean_size": 3.3, "mean_absolute_difference_in_changes_between_members_as_percent_of_their_mean_size": 17.0}, "r²SCAN-D4 against ωB97M-V": {"on_each_member's_sign": {"agree": 2, "disagree": 0}, "on_each_pair's_order": {"agree": 1, "disagree": 0}, "mean_difference": -6.7, "mean_absolute_difference_as_percent_of_the_mean_size": 15.4, "mean_absolute_difference_in_changes_between_members_as_percent_of_their_mean_size": 30.4}, "LC-ωPBE-D3(BJ) against ωB97M-V": {"on_each_member's_sign": {"agree": 2, "disagree": 0}, "on_each_pair's_order": {"agree": 1, "disagree": 0}, "mean_difference": 4.5, "mean_absolute_difference_as_percent_of_the_mean_size": 10.3, "mean_absolute_difference_in_changes_between_members_as_percent_of_their_mean_size": 1.8}, "ωB97M-V in C-PCM against ωB97M-V": {"on_each_member's_sign": {"agree": 2, "disagree": 0}, "on_each_pair's_order": {"agree": 1, "disagree": 0}, "mean_difference": -3.6, "mean_absolute_difference_as_percent_of_the_mean_size": 8.3, "mean_absolute_difference_in_changes_between_members_as_percent_of_their_mean_size": 33.9}}}]}